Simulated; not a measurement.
{"formula": "Ti10GaSb5", "space_group": "I422", "property": "orbital make-up of the electronic states", "method": {"name": "r²SCAN, with Löwdin's projections of the states", "program": "our DFT code", "known_error": "In our tests on 61 crystals, our DFT code and VASP agreed within 0.05 eV on a centre and 1 point on a share nine times in ten, but another choice of orbitals often changes a share by 10 to 60% of itself, and typically moves a centre by 0.1 eV, or by 0.3 for an early metal's d and 0.7 for a metal's p."}, "notes": ["Our DFT code projects the states on free atoms' orbitals, made orthogonal by Löwdin's method, and our own script averages over energy, so counts and shares are approximate.", "A shell's centre is the mean energy of the middle 80% of its filled states, over all its element's atoms, and its marks are the means around their 10% and 90% points. Its count includes its share of the bonds, so a formally empty shell has one too.", "Energies are from the Fermi level, and states are counted down to −17 eV. A shell may have gaps between its marks, so its centre is a mean and needn't be a level. Weight in a distant band can pull a mark far out, and the centre too.", "Densities of states are of both spins, and are converged to about 5%, except beside narrow peaks and in dips. Those at the Fermi level are averaged over about 0.1 eV, so beside a steep edge they take in its tail.", "The rest of the states lies in shells that aren't named, such as most elements' outer s, or in no orbital, as between the atoms. Most metals' empty p shells aren't projected on, so their neighbours' counts and shares take in part of that weight.", "These states are calculated without spin–orbit coupling, which would split Sb 5p."], "caution": "The crystal's structure or ground state is in some doubt; see the notes after the results.", "structure": {"cell": {"a": 10.468, "c": 5.283}, "sites": [["Ti", "4c", 0, 0.5, 0], ["Ti", "16k", 0.0756, 0.222, 0.2414], ["Ga", "2a", 0, 0, 0], ["Sb", "2b", 0, 0, 0.5], ["Sb", "8j", 0.1636, 0.6636, 0.25]], "relaxed_in": "r²SCAN", "starting_structure": "a guess, made by putting other elements into another crystal's structure, and relaxing or resizing it with learned potentials"}, "values": {"filled_shells": {"Ti 3d": {"electrons_per_atom": 3.0, "centre_eV": -1.5, "lower_mark_eV": -4.6, "upper_mark_eV": -0.3}, "Ga 4s": {"electrons_per_atom": 1.2, "centre_eV": -6.99, "lower_mark_eV": -10.6, "upper_mark_eV": -3.1}, "Ga 4p": {"electrons_per_atom": 2.7, "centre_eV": -3.19, "lower_mark_eV": null, "upper_mark_eV": -1.5}, "Sb 5s": {"electrons_per_atom": 1.5, "centre_eV": -10.59, "lower_mark_eV": -11.6, "upper_mark_eV": -7.7}, "Sb 5p": {"electrons_per_atom": 3.7, "centre_eV": -3.96, "lower_mark_eV": -5.9, "upper_mark_eV": -2.4}}, "states_at_the_fermi_level_per_eV_per_atom": 0.88, "mean_states_per_eV_per_atom_in_ranges_from_the_fermi_level": {"−1.5 to 0 eV": 0.91, "−0.3 to 0 eV": 0.77, "0 to 0.3 eV": 0.99, "0 to 1.5 eV": 0.97}, "shares_at_the_fermi_level_percent": {"Ti 3d": 90, "Sb 5p": 2, "Ga 4p": 1, "the rest": 6}, "states_at_the_fermi_level_per_eV_per_atom_of_its_element": {"Ti 3d": 1.27, "Ga 4s": 0.004, "Ga 4p": 0.12, "Sb 5s": 0.007, "Sb 5p": 0.064}}, "ground_state": {"method": "r²SCAN", "program": "our DFT code", "energy_above_hull_meV_per_atom": 0, "magnetic_order": "ferromagnetic", "kind_of_order_is_decided_in_this_method": false}, "notes_on_the_results": {"notes": ["Part of Ga 4p lies far down, among the s bands, which pull its lower mark down to −8.8 eV, so that isn't given as a value.", "Within 1.5 eV of the Fermi level the density of states, per eV and atom and averaged over about 0.1 eV, is highest (1.66) at −0.80 eV. It stays above half of that from −1.08 to −0.43 eV. Within 1.5 eV of the Fermi level it is lowest (0.26) at the lower end of that range.", "The remaining notes are on the crystal's structure and ground state.", "The magnetic order is undecided, since the lowest states are too close to rank with confidence. DFT often gives a metal weak moments that the real one lacks, so this one's may not be real."]}, "run_times": {"this_property": ["Our DFT code, r²SCAN single point with density of states, 2 runs (16 atoms, 14×14×14 k-mesh for the density of states, spin-polarised): 3.1 min (8×8×8 k-mesh) and 17 min (12×12×12 k-mesh) on 16 vCPUs."]}}